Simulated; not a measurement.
{"formula": "RaPtAsO6", "space_group": "P312", "property": "magnetic ordering temperature, exchange couplings and magnons", "method": {"name": "r²SCAN linear response, with a classical Monte Carlo", "program": "The DFT code and UppASD 6.0.2"}, "notes": ["These values belong to the calculated collinear order, which may well not be the real one, and another order would have others.", "The spins are turned slightly, with all the electrons free to relax, and the energy is mapped on E = −Σ J e·e over pairs of unit vectors, so a positive J favours parallel spins.", "The Curie–Weiss temperature is much rougher than an ordering temperature, and can have the wrong sign where couplings compete.", "A coupling's neighbours are the number of such pairs that an atom of its first site has, on average.", "The values leave out spin–orbit coupling.", "The remaining notes are on the crystal's structure and ground state.", "Nearly all the compounds of Ra from which the hull is built are copies of like elements' compounds, so a missing competing phase is likelier than usual.", "Without a U, r²SCAN can turn an insulating oxide or halide with moments into a metal.", "r²SCAN can give a metal moments that are too large, or that the real one lacks, and can choose the wrong order."], "caution": "Some of these results are doubtful; see the notes after them.", "values": {"curie_temperature_K": 31, "mean_field_temperature_K": 42, "curie_weiss_temperature_K": 42, "model_keeps_the_order": true, "magnon_bandwidth_meV": 50, "spin_wave_stiffness_meV_Å2": 84, "exchange_stiffness_pJ_per_m": 0.25, "mean_spins_with_what_they_induce_μB": {"Pt": 1.0}, "chief_couplings": [{"pair": "Pt–Pt", "distance_Å": 5.1, "neighbours": 4, "J_meV": 2.78}, {"pair": "Pt–Pt", "distance_Å": 5.1, "neighbours": 2, "J_meV": -1.04}, {"pair": "Pt–Pt", "distance_Å": 6.01, "neighbours": 2, "J_meV": 0.13}, {"pair": "Pt–Pt", "distance_Å": 7.88, "neighbours": 4, "J_meV": 0.15}, {"pair": "Pt–Pt", "distance_Å": 7.88, "neighbours": 6, "J_meV": 0.06}, {"pair": "Pt–Pt", "distance_Å": 7.88, "neighbours": 2, "J_meV": -0.01}, {"pair": "Pt–Pt", "distance_Å": 8.84, "neighbours": 4, "J_meV": 0.15}, {"pair": "Pt–Pt", "distance_Å": 8.84, "neighbours": 2, "J_meV": 0.04}]}, "structure": {"cell": {"a": 5.102, "c": 6.007}, "sites": [["Ra", "1a", 0, 0, 0], ["As", "1d", "1/3", "2/3", 0.5], ["Pt", "1f", "2/3", "1/3", 0.5], ["O", "6l", 0.3714, -0.0194, 0.6765]], "relaxed_in": "r²SCAN", "starting_structure": "a guess, made by putting other elements into a known structure and scaling its cell"}, "ground_state": {"method": "r²SCAN", "program": "dft", "energy_above_hull_meV_per_atom": 78, "magnetic_order": "ferromagnetic", "kind_of_order_is_decided_in_this_method": false}, "notes_on_the_results": {"notes": ["An oxide or a halide without a gap is often a false metal, whose couplings can be far from the real crystal's.", "In this calculation it is a metal. The moment on O (0.18 μB) counts as induced, and not as a spin. Induced moments are by Hirshfeld's partitioning.", "All of one atom's couplings add up to: Pt +10.8 meV. The model fades them out between 12 and 24 Å, and each sum is of the faded ones, though the chief couplings are given whole. Pairs that the crystal's symmetry relates have different couplings in this order, which no Heisenberg model on a rigid lattice would give. One cause may be that the order strains the cell, so that the pairs' lengths differ from those listed by up to 0.11 Å. The couplings are therefore averaged for all but the magnons, and then add up to: Pt +10.8 meV.", "In the model this order is stable against every small turn, so no spiral, canting or other order lies lower.", "Moments this small change their size as they turn, which the model leaves out, so the temperatures may be wrong by a factor of two or more.", "The magnons are from linear spin-wave theory without anisotropy. Their stiffness is the geometric mean of three principal values that run from 43 to 240 meV Å². The higher magnons would be broadened by the electrons' spin flips. The model holds these small moments at a fixed size, so its magnons may be far off.", "The response is on a k-mesh of 800 points, with a smearing of 0.1 eV.", "A metal's distant couplings converge slowly. In our test on 142 metals of up to 16 atoms, by the force theorem, a k-mesh 1.5 times as fine, with the couplings faded out by 36 Å, changed the mean-field temperature by a median 1%. It changed those stiffnesses and magnon speeds that we would give as values by a median 3%, and one in ten by over 14%, and it reversed the order's stability against small turns in 9 of the metals.", "The remaining notes are on the crystal's structure and ground state.", "The magnetic order is undecided, since the lowest states are too close to rank with confidence.", "A distortion to a lower symmetry strains the crystal by up to 1.6% and shifts atoms by up to 0.04 Å, which is averaged out in the structure that is given."]}, "run_times": {"this_property": ["r²SCAN single point (9 atoms, 108 k-points, spin-polarised, light settings): 50 s on 4 vCPUs (Intel Xeon).", "r²SCAN single point with exchange couplings (9 atoms, 800 k-points, spin-polarised): 9.7 min on 8 vCPUs (Intel Xeon).", "UppASD, classical Heisenberg Monte Carlo temperature scan with the model's ground state and spin waves (1 spin and 216 couplings per cell, supercells of some thousands of spins): 2.3 min on 2 vCPUs (AMD EPYC).", "Together these used 86 vCPU-minutes."]}}